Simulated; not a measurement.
{"formula": "BaCu5In2", "space_group": "Immm", "property": "orbital make-up of the electronic states", "method": {"name": "r²SCAN, with Löwdin's projections of the states", "program": "our DFT code", "known_error": "In our tests on 61 crystals, our DFT code and VASP agreed within 0.05 eV on a centre and 1 point on a share nine times in ten, but another choice of orbitals often changes a share by 10 to 60% of itself, and typically moves a centre by 0.1 eV, or by 0.3 for an early metal's d and 0.7 for a metal's p."}, "notes": ["Our DFT code projects the states on free atoms' orbitals, made orthogonal by Löwdin's method, and our own script averages over energy, so counts and shares are approximate.", "A shell's centre is the mean energy of the middle 80% of its filled states, over all its element's atoms, and its marks are the means around their 10% and 90% points. Its count includes its share of the bonds, so a formally empty shell has one too.", "Energies are from the Fermi level, and states are counted down to −12 eV, or −17 for Ba 5p, In 5s and In 5p. A shell may have gaps between its marks, so its centre is a mean and needn't be a level. Weight in a distant band can pull a mark far out, and the centre too.", "Densities of states are of both spins, and are converged to about 5%, except beside narrow peaks and in dips. Those at the Fermi level are averaged over about 0.1 eV, so beside a steep edge they take in its tail.", "The rest of the states lies in shells that aren't named, such as most elements' outer s, or in no orbital, as between the atoms. Most metals' empty p shells aren't projected on, so their neighbours' counts and shares take in part of that weight.", "The empty d shell of Ba is projected on for the shares, and not for the counts.", "The d shell of Ba is wide enough to take in part of the neighbours' states, so its weight at the Fermi level can be too high.", "These states are calculated without spin–orbit coupling, which would split Ba 5p and In 5p."], "structure": {"cell": {"a": 4.204, "b": 6.734, "c": 10.957}, "sites": [["Ba", "2a", 0, 0, 0], ["Cu", "2d", 0.5, 0, 0.5], ["Cu", "8l", 0, 0.1739, 0.3863], ["In", "4j", 0.5, 0, 0.2588]], "relaxed_in": "r²SCAN", "starting_structure": "a guess, made by putting other elements into a known structure and scaling its cell"}, "values": {"filled_shells": {"Ba 5p": {"electrons_per_atom": 6.0, "centre_eV": -13.34, "lower_mark_eV": -13.5, "upper_mark_eV": -12.3}, "Cu 3d": {"electrons_per_atom": 9.8, "centre_eV": -2.9, "lower_mark_eV": -3.9, "upper_mark_eV": -2.1}, "In 5s": {"electrons_per_atom": 1.5, "centre_eV": -5.36, "lower_mark_eV": -7.7, "upper_mark_eV": -1.3}, "In 5p": {"electrons_per_atom": 2.6, "centre_eV": -2.44, "lower_mark_eV": -6.0, "upper_mark_eV": -0.3}}, "states_at_the_fermi_level_per_eV_per_atom": 0.43, "mean_states_per_eV_per_atom_in_ranges_from_the_fermi_level": {"−1.5 to 0 eV": 0.46, "−0.3 to 0 eV": 0.42, "0 to 0.3 eV": 0.43, "0 to 1.5 eV": 0.38}, "shares_at_the_fermi_level_percent": {"In 5p": 39, "Ba 5d": 19, "Cu 3d": 13, "In 5s": 5, "the rest": 23}, "states_at_the_fermi_level_per_eV_per_atom_of_its_element": {"Ba 5d": 0.65, "Cu 3d": 0.091, "In 5s": 0.087, "In 5p": 0.67}}, "ground_state": {"method": "r²SCAN", "program": "our DFT code", "energy_above_hull_meV_per_atom": 237, "magnetic_order": "none"}, "notes_on_the_results": {"notes": ["Within 1.5 eV of the Fermi level the density of states, per eV and atom and averaged over about 0.1 eV, is highest (0.57) at −1.40 eV. Within 1.5 eV of the Fermi level it is lowest (0.27) at +1.45 eV."]}, "run_times": {"this_property": ["Our DFT code, r²SCAN single point with density of states, 2 runs (8 atoms, 9×9×9 k-mesh, 17×17×17 k-mesh for the density of states): 37 to 41 s each on 16 vCPUs (AMD EPYC).", "Of these, the runs added for the analysis of the shells (methods run: r²SCAN) used 11 vCPU-minutes.", "Of these, the runs added for the analysis of the Fermi level (methods run: r²SCAN) used 9.9 vCPU-minutes.", "A calculation may also rest on runs that weren't added for it."]}}